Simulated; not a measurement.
{"reaction": "Ti(N(CH3)2)2Cl2 + Si2H6 → TiH(N(CH3)2)2Cl + SiH3SiH2Cl", "what": "Exchange of ligands in the gas: Cl on Ti changes places with H on the Si of Si2H6.", "about": "One reaction of two uncharged molecules in the gas. The first is a precursor for atomic layer or chemical vapour deposition, a fragment of one or the product of its earlier exchanges, and the other a co-reactant, etchant, by-product or radical that it may meet. Such reactions run where doses overlap, and are only analogues of those on a surface. The reaction was listed by rule, so the same pair may react faster in another way, and its molecules may never have been made. Each is taken as a monomer, though some, such as BH3 and many of Al's, dimerise. Formulas show which atoms are joined, and no multiple bonds.", "method": {"program": "PySCF 2.15.1, in Gaussian basis sets with density fitting. Elements beyond Kr have scalar-relativistic core potentials, and lighter ones no relativity.", "search": "The learned potential OrbMol-v2 searched each molecule's shapes, conformers and spins. It sought the path from random guesses with the bonds half made, and by drawing the free molecules together, and followed each saddle down on both sides. Isomers of one complex are taken to interconvert freely.", "structures": "The lowest few forms of each molecule and the lowest path's saddles were relaxed in ωB97X-D3(BJ), in def2-TZVP with def2-SVP on C and H. So were that path's intermediates, and the reactants' complex and the deepest one where the potential binds them by over 34 kJ/mol, in one whole spin. That functional also gave the harmonic vibrations (by finite differences), the dipoles, the Mayer bond orders and the Hirshfeld charges, whose free atoms are spherical, spin-restricted Hartree–Fock ones.", "energies": "Single points on those structures in def2-TZVPD, with no counterpoise correction. ωB97M-V is the main method, and each molecule has the spin that is lowest in it. Open shells are unrestricted, and so is a singlet saddle, pair's complex or molecule with a partly filled d shell, where ωB97X-D3(BJ) finds that lower. Those states were tested for stability only in that functional, from which the others start. The d⁰ molecules of Cr, Ru and Os were tested too, unless a doubt says otherwise, but are taken as open shells only where all four functionals prefer that by 8 kJ/mol or more, since exact exchange favours it. Other singlet molecules are restricted and untested. r²SCAN has no exact exchange, and usually puts barriers too low. Spin–orbit coupling is left out, but for the levels of free O, OH and halogen atoms, which are from separate first-order PBE0 runs in our DFT code.", "CCSD(T)": "On restricted Hartree–Fock orbitals with a frozen core, in def2-TZVPP, plus MP2's change on going to def2-QZVPP. It isn't extrapolated to a complete basis. Transition metals' outer s and p shells, and the d shells of Ga to Br and In to I, are correlated in these valence bases with no counterpoise correction, which overbinds their saddles and complexes (by up to 26 kJ/mol, or 39%, in a few tests in MP2).", "thermal_terms": "Ideal gases at 1 bar, of rigid rotors with unscaled harmonic vibrations, each in one conformer. The entropy of modes under about 100 cm⁻¹ is damped by Grimme's formula. All the methods share these terms.", "rates": "Transition-state theory from the free reactants over each saddle, with Eckart's tunnelling. That is in series with their meeting, as hard spheres 5 Å across, and with the products' parting, by detailed balance with such a meeting (or for a single product, with its falling apart at kT/h). They're forward rates, in the limit of high pressure, with any complex in a steady state. An error of 10 kJ/mol changes one eightfold at 300 °C. The shared entropies' error can be tenfold too, and isn't in the spread."}, "known_errors": ["Against measurements on small molecules, ωB97M-V missed three of our five marks. Its reaction enthalpies are off by 7 kJ/mol on average (8%) in 27 cases with no transition metal, which passed, and by 20 (24%) in 14 with one, which missed. Its 16 rates of abstraction are off threefold on average, which passed. Its 12 other rates are off twentyfold, and their changes between like cases by 106%, which missed. The worst are its only two of transition metals: Ti(NMe2)4 with NH3 is ten million times too slow, for no known reason, and Fe(CO)4 with H2, which changes spin, 20,000 times too fast. Its 20 activation energies are off by 7 kJ/mol (42%), which missed. In that order CCSD(T), which lacks that Ti case, is off by 6%, 16%, elevenfold, eightfold and 21%. Four more cases have no calculated rate. Nearly all the rates are of silanes and germanes, and none is of Mo, W, Ru, Rh or Ir, nor of an exchange between centres, a silylation, an addition to an oxo or a transfer of O.", "In 47 random cases with a rate, most of them small, a separate search from other random starts gave one over ten times higher in 1 (2%), by 300,000 times, and over ten times lower in 2.", "DFT refines only the potential's lowest saddle for a stage, unless that fails. "], "molecules": {"Ti(N(CH3)2)2Cl2": {"spin": "singlet", "reacting_bonds": ["Ti–Cl 2.23 Å, order 1.03"], "dipole_D": 4.69, "symmetry_number": 1}, "Si2H6": {"spin": "singlet", "reacting_bonds": ["Si–H 1.49 Å, order 0.95"], "charges_e": ["Si +0.20"], "dipole_D": 0.0, "symmetry_number": 6}, "TiH(N(CH3)2)2Cl": {"spin": "singlet", "reacting_bonds": ["Ti–H 1.70 Å, order 0.93"], "dipole_D": 3.95, "symmetry_number": 1}, "SiH3SiH2Cl": {"spin": "singlet", "reacting_bonds": ["Si–Cl 2.06 Å, order 1.11"], "charges_e": ["Si +0.25"], "dipole_D": 1.44, "symmetry_number": 1}}, "reaction_enthalpy_at_298_K_kJ_mol": {"ωB97M-V": 100.3, "PW6B95-D3(BJ)": 108.6, "PBE0-D3(BJ)": 109.2, "r²SCAN-D4": 116.3, "CCSD(T)": 113.0, "range": "16.0 kJ/mol, 15% of their mean size", "signs": "agree"}, "of_which_zero_point_kJ_mol": -1.7, "reaction_entropy_at_298_K_J_mol_K": 17.6, "ωB97M-V_reaction_free_energy_at_1_bar_kJ_mol": {"100 °C": 93.7, "200 °C": 91.9, "300 °C": 90.0, "400 °C": 88.1}, "paths": [{"whole_spin": "singlet", "tries": 184, "path": "The lowest found. A lower one may exist.", "stages": [{"saddle_between": "the reactants' complex and the products' complex, by descents on the potential, whose saddle is like this one", "imaginary_mode_cm-1": "143i", "enthalpy_over_the_free_reactants_at_298_K_kJ_mol": {"ωB97M-V": 117.5, "PW6B95-D3(BJ)": 106.5, "PBE0-D3(BJ)": 105.0, "r²SCAN-D4": 113.2, "range": "12.5 kJ/mol, 11% of their mean size", "signs": "agree"}, "of_which_zero_point_kJ_mol": 4.9, "entropy_at_298_K_J_mol_K": -175.9, "parting": ["Ti–Cl 2.48 Å, order 0.54", "Si–H 1.65 Å, order 0.44"], "forming": ["Ti–H 1.81 Å, order 0.43", "Si–Cl 2.28 Å, order 0.69"], "other_bonds_between_the_two": ["Ti–Si 3.07 Å, order 0.20"], "charge_on_the_first_reactants_atoms_e": 0.12, "structure_Å": "Ti 0.00 0.00 0.00; C -1.91 -1.27 -1.72; H -1.63 -1.74 -2.67; H -2.86 -1.71 -1.37; H -2.08 -0.20 -1.92; N -0.86 -1.45 -0.73; C -0.52 -2.84 -0.47; H -1.39 -3.39 -0.07; H -0.18 -3.33 -1.40; H 0.29 -2.89 0.27; C -0.45 2.46 0.90; H 0.64 2.26 0.83; H -0.66 3.34 0.26; H -0.66 2.72 1.95; N -1.21 1.30 0.48; C -2.64 1.45 0.48; H -3.13 0.52 0.17; H -2.96 2.26 -0.21; H -3.01 1.71 1.49; Cl 0.82 -0.66 2.01; Cl 2.35 -0.02 -0.79; Si 1.30 2.94 -2.90; H 2.06 3.47 -4.07; H 1.90 3.51 -1.66; H -0.11 3.42 -2.98; Si 1.30 0.63 -2.71; H 0.21 -0.02 -3.50; H 0.15 0.91 -1.56; H 2.50 0.09 -3.44"}]}], "rates": {"°C": [100, 200, 300, 400], "log10_rate_constant_cm3_per_molecule_and_s": {"ωB97M-V": [-32.1, -28.6, -26.2, -24.6], "PW6B95-D3(BJ)": [-30.6, -27.4, -25.3, -23.7], "PBE0-D3(BJ)": [-30.4, -27.2, -25.1, -23.6], "r²SCAN-D4": [-31.5, -28.1, -25.9, -24.3], "range": [1.7, 1.4, 1.1, 1.0]}, "ωB97M-V_log10_chance_per_collision": [-22.6, -19.1, -16.8, -15.2], "ωB97M-V_limited_at_300_°C_by": "a saddle", "ωB97M-V_tunnelling_factor_at_the_highest_saddle": [1.0, 1.0, 1.0, 1.0]}, "run_times": ["search over shapes, conformers and spins, with the learned potential OrbMol-v2, 4 runs (8 to 21 atoms): 12 to 86 s each on 4 vCPUs (AMD EPYC, Intel Xeon).", "ωB97X-D3(BJ) relaxations and vibrations, and single points in four functionals, in PySCF, 2 runs (21 atoms): 1,658 to 2,539 s each on 8 vCPUs (AMD EPYC).", "ωB97X-D3(BJ) relaxations and vibrations, and single points in four functionals, in PySCF, 2 runs (8 atoms): 60 to 114 s each on 4 vCPUs (AMD EPYC, Intel Xeon).", "search for a reaction's path, with the learned potential OrbMol-v2, 2 runs (29 atoms): 991 to 1,510 s each on 16 vCPUs (AMD EPYC, Intel Xeon).", "ωB97X-D3(BJ) saddle search and vibrations, and single points in four functionals, in PySCF (29 atoms): 4,031 s on 16 vCPUs (AMD EPYC).", "CCSD(T) in a triple-zeta basis, and MP2 in that and a quadruple-zeta one, in PySCF, 2 runs (21 atoms): 6,484 to 10,412 s each on 32 vCPUs (AMD EPYC).", "CCSD(T) in a triple-zeta basis, and MP2 in that and a quadruple-zeta one, in PySCF, 2 runs (8 atoms): 59 to 179 s each on 4 vCPUs (AMD EPYC)."]}